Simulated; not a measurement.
{"property": "local vibrational modes of a defect", "host": "monoclinic HfO₂", "formula": "HfO2", "defect": "Nb on a site of Hf paired with an interstitial H", "symbol": "Nb_Hf–H_i", "charge": "0", "space_group_of_the_host": "P2_1/c", "series": ["Local modes of an interstitial H paired with another defect, in monoclinic HfO₂", "Local modes of Nb_Hf–H_i in monoclinic HfO₂, by charge", "Local modes of Nb_Hf–H_i(0) across hosts"], "method": "Every value is calculated by DFT, and not measured, in the plane-wave PAW program VASP 6.6.1, and is in the meta-GGA r²SCAN unless it's under another method's name. The cell has 96 sites, on the lattice of r²SCAN in our DFT code, with one mean-value k-point, a cutoff of 500 eV and the PAW files H_GW, Hf_sv_GW, Nb_sv_GW and O_GW_new. Each run began with a rough one in PBEsol. The form and spin that it starts from were the lowest at this charge in HSE06, in a search of many sites, shapes and spins in our DFT code, on an earlier build, in which this charge is stable for some Fermi levels. That leaves out states whose carrier spreads into the host's bands. Such a search misses a lower form in about 4% of cases. r²SCAN relaxed that start, and moved the light atom (H#1) by ±0.02 Å along three axes. The other force constants began as the perfect supercell's in r²SCAN, with guessed springs for new bonds. Those that a local mode needs were then calculated, by further moves along it, until at least 95% of it lay along calculated moves. That analysis is by our own code. To compare methods, the screened hybrid HSE06 and the GGAs PBEsol and RPBE were each set to relax the defect in that cell, and to move it there along the highest of those modes, up to three (only the highest of a degenerate set), allowing for a small change in their shape. All keep that one lattice. Each method's own would change its values. There is no dispersion term, spin–orbit coupling, temperature or zero-point expansion of the lattice.", "lab_check": "For modes of H, r²SCAN passed a check against 43 measured lines, mostly stretches, in Si, Ge, III–V and II–VI compounds and oxides. Taking the anharmonic fundamental where one is given, it was 3.3% off on average and 12% at worst, and its changes between defects in one host were 15% off, with the right sign in all 61 that were over 3%. Ten of those stretches have only a harmonic value, which was 5% too high on average. With the same anharmonic shifts, HSE06 was about 4% off (mostly too high), PBEsol 6% (mostly too low) and RPBE 3%. Over both H and heavier atoms, 45 isotope shifts were 4.6% off. Most of the measured lines were read in abstracts, reviews and tables, and no mode in a gap of the host's bands was among them.", "known_error": "In 95 defects in oxides, nitrides and other crystals with wide gaps, a cell of about twice this size changed local modes by 0.5% on average and 2.6% at most, but for one that relaxed otherwise. A 2×2×2 k-mesh changed those of about 120 defects by 0.2% on average and 3% at most. Harder PAW files at 950 eV changed 115 defects' modes by 0.5% on average and 7% at most. Moving every atom changed three defects' by at most 0.2%. A mode near a band's edge can count as local in one cell and not in another, and one can be missed if it's weakly localised, above all in a gap, or if it lies mostly on a displaced neighbour. Under 1,000 cm⁻¹ HSE06's values, which come from its forces, are now and then rough. ", "definitions": "A local mode here lies outside the perfect crystal's phonon bands (over 1% above their top, or in a gap and 2.5% clear of them), and has at least 30% of its kinetic energy on the light atoms and their neighbours. The defect's other atoms may have modes of their own, which are given apart, and only where they were calculated and lie over 2% above the bands. The point group is that of the atoms within about 3 Å of the defect, to 0.05 Å. Modes that it makes degenerate are given as one, at their mean, since the cell's shape and its k-points can split them, and can lower the point group too. Wavenumbers are harmonic unless they're called anharmonic, and are for each element's commonest isotope. Whether a mode shows in infrared absorption or Raman scattering isn't calculated. A light atom's force constants and own wavenumbers are with every other atom held, along its three principal axes, and aren't lines of a spectrum. Its quartiles are those of the wavenumbers among which its kinetic energy along that axis is shared once all atoms move. Inside the host's bands these are rough, since they rest mostly on the perfect crystal's force constants, and are no sharp lines. A small v is a vacancy.", "structure_in_r²SCAN": {"shape": "One Nb lies on a 7-fold site of Hf, with 1 H at 1.71 Å and 7 O at 1.97 to 2.29 Å. One H lies between the sites, with 1 Nb at 1.71 Å, 6 O at 2.10 to 2.40 Å and 1 Hf at 2.45 Å. Those two atoms are 1.71 Å apart.", "point_group": "C1", "atoms_Å": {"H#1": "0.000 0.000 0.000", "Nb#2": "0.749 0.096 -1.530", "O#3": "1.542 -1.412 -0.240", "O#4": "-0.246 1.799 -1.079", "Hf#5": "0.375 2.224 0.956"}, "largest_force_left_eV/Å": 0.008}, "electrons_in_r²SCAN": {"net_spin_μB": 0, "least_gap_within_one_spin_at_the_k_point_eV": 2.84, "energies_of_other_net_spins_above_it_unrelaxed_eV": {"2 μB": 2.61}}, "top_of_the_host's_phonon_bands_in_r²SCAN": "820 cm⁻¹, from the force constants of a perfect cell of 144 sites. Those lack the long-range field of the longest longitudinal optical waves, which may lie higher, or in a gap. Without that field a gap among the optical bands can also close, and a mode in it then isn't listed.", "local_modes": [{"r²SCAN_wavenumber_cm⁻¹": 1944, "degeneracy": 1, "lies": "137% above the host's phonon bands", "motion": "It mainly stretches Nb#2–H#1.", "shares_of_its_kinetic_energy": {"H#1": 0.99}, "moves_for_a_longest_of_1": {"H#1": "-0.48 -0.06 0.87"}, "changes_of_bonds_with_those_moves": {"H#1–Nb#2": 1.01, "H#1–O#3": 0.41, "H#1–O#4": 0.44, "H#1–Hf#5": -0.22}, "isotopes_in_r²SCAN": [{"change": "D in place of H at H#1", "wavenumber_cm⁻¹": 1385, "shift_cm⁻¹": -559.0, "ratio_of_H's_to_D's": 1.404}], "by_method_cm⁻¹": {"r²SCAN": 1944, "HSE06": 1991, "PBEsol": 1811, "RPBE": 1859}, "methods'_range_as_%_of_their_mean": 9.4}, {"r²SCAN_wavenumber_cm⁻¹": 1238, "degeneracy": 1, "lies": "51% above the host's phonon bands", "shares_of_its_kinetic_energy": {"H#1": 0.95, "O#4": 0.03}, "moves_for_a_longest_of_1": {"H#1": "0.41 -0.90 0.17"}, "changes_of_bonds_with_those_moves": {"H#1–O#3": -0.92, "H#1–O#4": 0.94, "H#1–Hf#5": 0.68}, "isotopes_in_r²SCAN": [{"change": "D in place of H at H#1", "wavenumber_cm⁻¹": 901, "shift_cm⁻¹": -336.1, "ratio_of_H's_to_D's": 1.373}], "by_method_cm⁻¹": {"r²SCAN": 1238, "HSE06": 1239, "PBEsol": 1183, "RPBE": 1206}, "methods'_range_as_%_of_their_mean": 4.6}, {"r²SCAN_wavenumber_cm⁻¹": 997, "degeneracy": 1, "lies": "21% above the host's phonon bands", "shares_of_its_kinetic_energy": {"H#1": 0.91}, "moves_for_a_longest_of_1": {"H#1": "-0.78 -0.44 -0.45"}, "changes_of_bonds_with_those_moves": {"H#1–O#3": 0.24, "H#1–Hf#5": 0.69}, "isotopes_in_r²SCAN": [{"change": "D in place of H at H#1", "no_value": "It then mixes with other modes, or no longer counts as local."}], "by_method_cm⁻¹": {"r²SCAN": 997, "HSE06": 1001, "PBEsol": 940, "RPBE": 979}, "methods'_range_as_%_of_their_mean": 6.2}], "light_atoms_in_r²SCAN": [{"atom": "H#1", "neighbours_Å": {"Nb#2": 1.706, "O#3": 2.105, "O#4": 2.112, "Hf#5": 2.45}, "principal_axes": [{"axis": "-0.48 -0.06 0.87", "force_constant_eV/Å²": 13.8, "own_wavenumber_cm⁻¹": 1931, "quartiles_cm⁻¹": [1940, 1940, 1940]}, {"axis": "0.41 -0.89 0.17", "force_constant_eV/Å²": 5.45, "own_wavenumber_cm⁻¹": 1213, "quartiles_cm⁻¹": [1240, 1240, 1240]}, {"axis": "0.77 0.44 0.46", "force_constant_eV/Å²": 3.41, "own_wavenumber_cm⁻¹": 960, "quartiles_cm⁻¹": [1000, 1000, 1000]}], "harmonic_zero_point_energy_saved_by_D_meV": 74}], "bonds_by_method_Å": {"H#1–Nb#2": {"r²SCAN": 1.706, "HSE06": 1.69, "PBEsol": 1.738, "RPBE": 1.727}}, "host_crystal": {"primitive_cell_Å": ["5.1136 0.0000 -0.0068", "0.0000 5.1816 0.0000", "-0.8647 0.0000 5.2237"], "supercell_matrices": {"96 sites": [[0, 0, -2], [2, 0, 1], [-1, -2, 0]]}}, "run_times": ["r²SCAN relaxation, force constants and local modes, in VASP, in the small cell (97 atoms): 3,627 s on 16 vCPUs (AMD EPYC).", "HSE06 relaxation and displacements, in VASP, in the small cell (97 atoms): 9,879 s on 32 vCPUs (AMD EPYC).", "PBEsol relaxation and displacements, in VASP, in the small cell (97 atoms): 1,323 s on 16 vCPUs (AMD EPYC).", "RPBE relaxation and displacements, in VASP, in the small cell (97 atoms): 888 s on 16 vCPUs (AMD EPYC).", "r²SCAN single point at another spin, in VASP, in the small cell (97 atoms): 223 s on 32 vCPUs (AMD EPYC)."]}